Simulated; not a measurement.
{"series": "Thermal ALD on NiAl(100) from Ni(iPr-amd)2", "what_changes": "the co-reactant", "about": "These values are gathered from the members' own records, and the series may have further members that aren't given here. A pair of members is compared in the methods that have both. The methods disagree on it if two put it in opposite orders, each by more than any stated margin, and it's otherwise too close to tell if one is within that margin. Signs are counted likewise. A percentage is null where the mean size is within the margin. Agreement between methods doesn't show that they're right.", "quantities": [{"quantity": "the width of the film's window of self-limited growth up to 400 °C, in K (25 for each temperature in it)", "methods_and_checks": ["Our own mean-field simulations of thermal ALD on one face of the film, every 25 °C from 50 to 650 °C, with rate constants from plane-wave DFT: rev-vdW-DF2's structures and vibrations, and each functional's single points. Doses are 10 Pa of the precursor for 2 s and 100 Pa of each co-reactant for 10 s. optB88-vdW is close kin to rev-vdW-DF2, and RPBE has no dispersion, which can give a molecule a false barrier to landing. The model has only the film's own surface and buries free carbon only where a quantity says so, so it can miss the decomposition that ends a real window. It assumes that by-products never return, so that an uphill cycle can run, that a dose of Si or B limits itself, and that just one layer of a compound film can react in a cycle, and mixes freely. It also assumes that H and a co-reactant's own species don't crowd the precursor's, though in DFT's layers they do. Many windows rest on that, so a note gives rev-vdW-DF2's value with shared crowding where it differs. Each cycle has its own list of steps, whose choice can change a carbon-bearing precursor's growth hundreds of times, and decide whether there is any. A full layer can jam, since a step's products need their whole size in it, which can give a false lack of growth. Growth can be very sensitive to those sizes: making one residue 7% smaller cut one cycle's a hundredfold, and giving fragments that differ only in H their own sizes, in place of one, moved some onsets by over 200 K, in several functionals alike. Growth counts as the film's where it's near its composition, the precursor doesn't go on depositing with its residues, and no one foreign solid stays favoured, with over one atom a nm² of its foreign elements on the face, through all the doses (in unlimited growth, the precursor's) of the last cycle, or of most of the last ones where they swing. One usually is after some dose, so a real film may be impure. Growth doesn't count as self-limited where a longer dose of the precursor, or of a co-reactant with Al or Zn, was found to raise the deposit steeply, to several layers. All four functionals put every checked deposition from a halide, a carbonyl or RuO4 too far uphill, by about half of its enthalpy's mean size, so a lack of growth, or etching, may be false even where they agree. This model missed our pass mark against published processes (70% of each outcome right, and temperatures within 50 K, better than guessing their median and 75% in order). So did an earlier version, whose cases guided its changes. It ran at its own doses, on flat faces, and is fitted to no case, but wasn't built blind to any. Growth counted, self-limited or not, at any temperature that the paper tried, unless one foreign solid stayed favoured. The figures are rev-vdW-DF2's. Its new cases are too few for a pass. Of 6 processes that grew the metal, it grew it in 3, but all of those are just old cases with one more dose. In 6 that grew an oxide or a nitride, it grew no metal, but nothing else either. For 7 precursors, its temperatures of decomposition were a mean 219 K from the published ones (42% of the absolute temperature; +162 K with its sign), or 120 K (23%; +40 K) if their carbon can become graphite, against 85 K for guessing their median. Many of the published ones are only upper bounds, and one is disputed. On the old cases, which are no test of the changes, it grew the metal in 19 of the 24 that did (RPBE in 4, and rev-vdW-DF2 in 2 if every adsorbate crowds every other), and wrongly in 3 of the 11 that didn't. It was off by 78 K (16%; +58 K) in 18 lowest reported temperatures of growth, against 47 K for guessing, and by 267 K (50%; +255 K) in 8 of decomposition, or 126 K (24%; +37 K) with graphite, against 86 K. Temperatures outside 50 to 650 °C count as those ends, and without graphite 9 of the 15 precursors didn't decompose below 650 °C. Most of the processes that grew the metal burn the ligands of Ru, Rh or Ir, and none confirms the model's growth from a chloride, or of a silicide or an aluminide. The model also missed our pass mark on published processes for Co, Cu, Ni, Pt, W and four nitrides, with no silicide or aluminide among them. They were listed beforehand, but the model was then changed after runs on closely related cycles, and a few weren't calculated. In rev-vdW-DF2 it grew the metal in 13 of 15 that did (7 if every adsorbate crowds every other, and 4 in RPBE), though two of those were only a Cu precursor's own decomposition. The count stayed at 13 until more of nitrogen's steps were added, which made it 14, but that came after these results had been seen, so the gain is no test. It grew the metal in just 2 of 12 more that had been set aside as poorer tests. It grew a conducting nitride in 2 of 10 that did, and only from 450 °C. Of 28 that gave an oxide, another nitride or nothing, it wrongly grew the conductor in 11 (4 with that crowding), and nothing in 14. With O₂ or O₃ as the only co-reactant, all 12 processes of Co, Cu, Ni and W really gave oxides, but it gave the metal in 7. It was off by a mean 122 K (23% of the absolute temperature; +89 K with its sign) in 11 lowest reported temperatures of growth, most of all on the nitrides, against 79 K for guessing their median. In 11 temperatures of decomposition, many only bounds and none on Cu or Ni, it was off by 264 K (51%; +264 K), or 135 K (26%; +84 K) with graphite, against 66 K. Those figures count as 650 °C the 2 that didn't grow below that, and the 7 that didn't decompose (1 with graphite)."], "members": [{"member": "Al(C2H5)3", "note": "The precursor's carbon has no sink in the model's main runs, so any that stays shuts the face, and limits the growth by assumption. A lack of deposition by the precursor alone, or a window's upper end, is therefore no sign that it's stable. In the other limit, if its carbon can also become graphite with no barrier, which may be too easy, the precursor alone still stops up to 650 °C in rev-vdW-DF2. Other residues, or fragments that don't reach bare C, can still shut the face, so that is no sign of stability either.", "rev-vdW-DF2": 0.0, "r²SCAN+rVV10": 0.0, "optB88-vdW": 0.0, "RPBE": 0.0}, {"member": "Al(CH3)2Cl and then H2", "note": "The precursor's carbon has no sink in the model's main runs, so any that stays shuts the face, and limits the growth by assumption. A lack of deposition by the precursor alone, or a window's upper end, is therefore no sign that it's stable. In the other limit, if its carbon can also become graphite with no barrier, which may be too easy, the precursor alone still stops up to 650 °C in rev-vdW-DF2. Other residues, or fragments that don't reach bare C, can still shut the face, so that is no sign of stability either. In rev-vdW-DF2 the equations couldn't be integrated at some temperatures up to 400 °C, which count as giving no growth.", "rev-vdW-DF2": 0.0, "r²SCAN+rVV10": 0.0, "optB88-vdW": 0.0, "RPBE": 0.0}, {"member": "Al(CH3)3", "note": "The precursor's carbon has no sink in the model's main runs, so any that stays shuts the face, and limits the growth by assumption. A lack of deposition by the precursor alone, or a window's upper end, is therefore no sign that it's stable. In the other limit, if its carbon can also become graphite with no barrier, which may be too easy, the precursor alone still stops up to 650 °C in rev-vdW-DF2. Other residues, or fragments that don't reach bare C, can still shut the face, so that is no sign of stability either. In r²SCAN+rVV10 the equations couldn't be integrated at some temperatures up to 400 °C, which count as giving no growth.", "rev-vdW-DF2": 0.0, "r²SCAN+rVV10": 0.0, "optB88-vdW": 0.0, "RPBE": 0.0}, {"member": "Al(CH3)3 and then H2", "note": "The precursor's carbon has no sink in the model's main runs, so any that stays shuts the face, and limits the growth by assumption. A lack of deposition by the precursor alone, or a window's upper end, is therefore no sign that it's stable. In the other limit, if its carbon can also become graphite with no barrier, which may be too easy, the precursor alone still stops up to 650 °C in rev-vdW-DF2. Other residues, or fragments that don't reach bare C, can still shut the face, so that is no sign of stability either.", "rev-vdW-DF2": 0.0, "r²SCAN+rVV10": 0.0, "optB88-vdW": 0.0, "RPBE": 0.0}, {"member": "Al(CH3CH(CH2)CH3)3", "note": "The precursor's carbon has no sink in the model's main runs, so any that stays shuts the face, and limits the growth by assumption. A lack of deposition by the precursor alone, or a window's upper end, is therefore no sign that it's stable. In the other limit, if its carbon can also become graphite with no barrier, which may be too easy, the precursor alone still stops up to 650 °C in rev-vdW-DF2. Other residues, or fragments that don't reach bare C, can still shut the face, so that is no sign of stability either.", "rev-vdW-DF2": 0.0, "r²SCAN+rVV10": 0.0, "optB88-vdW": 0.0, "RPBE": 0.0}, {"member": "Al(N(CH3)2)3 and then H2", "note": "The precursor's carbon has no sink in the model's main runs, so any that stays shuts the face, and limits the growth by assumption. A lack of deposition by the precursor alone, or a window's upper end, is therefore no sign that it's stable. In the other limit, if its carbon can also become graphite with no barrier, which may be too easy, the precursor alone still stops up to 650 °C in rev-vdW-DF2. Other residues, or fragments that don't reach bare C, can still shut the face, so that is no sign of stability either.", "rev-vdW-DF2": 0.0, "r²SCAN+rVV10": 0.0, "optB88-vdW": 0.0, "RPBE": 0.0}, {"member": "AlCl3 and then H2", "note": "The precursor's carbon has no sink in the model's main runs, so any that stays shuts the face, and limits the growth by assumption. A lack of deposition by the precursor alone, or a window's upper end, is therefore no sign that it's stable. In the other limit, if its carbon can also become graphite with no barrier, which may be too easy, the precursor alone still stops up to 650 °C in rev-vdW-DF2. Other residues, or fragments that don't reach bare C, can still shut the face, so that is no sign of stability either.", "rev-vdW-DF2": 0.0, "r²SCAN+rVV10": 0.0, "optB88-vdW": 0.0, "RPBE": 0.0}, {"member": "AlH(CH3)2", "note": "The precursor's carbon has no sink in the model's main runs, so any that stays shuts the face, and limits the growth by assumption. A lack of deposition by the precursor alone, or a window's upper end, is therefore no sign that it's stable. In the other limit, if its carbon can also become graphite with no barrier, which may be too easy, the precursor alone still stops up to 650 °C in rev-vdW-DF2. Other residues, or fragments that don't reach bare C, can still shut the face, so that is no sign of stability either. In rev-vdW-DF2, optB88-vdW and RPBE the equations couldn't be integrated at some temperatures up to 400 °C, which count as giving no growth.", "rev-vdW-DF2": 0.0, "r²SCAN+rVV10": 0.0, "optB88-vdW": 0.0, "RPBE": 0.0}, {"member": "AlH3(N(CH3)3)", "note": "The precursor's carbon has no sink in the model's main runs, so any that stays shuts the face, and limits the growth by assumption. A lack of deposition by the precursor alone, or a window's upper end, is therefore no sign that it's stable. In the other limit, if its carbon can also become graphite with no barrier, which may be too easy, the precursor alone still stops up to 650 °C in rev-vdW-DF2. Other residues, or fragments that don't reach bare C, can still shut the face, so that is no sign of stability either.", "rev-vdW-DF2": 0.0, "r²SCAN+rVV10": 0.0, "optB88-vdW": 0.0, "RPBE": 0.0}, {"member": "AlI3 and then H2", "note": "The precursor's carbon has no sink in the model's main runs, so any that stays shuts the face, and limits the growth by assumption. A lack of deposition by the precursor alone, or a window's upper end, is therefore no sign that it's stable. In the other limit, if its carbon can also become graphite with no barrier, which may be too easy, the precursor alone still stops up to 650 °C in rev-vdW-DF2. Other residues, or fragments that don't reach bare C, can still shut the face, so that is no sign of stability either.", "rev-vdW-DF2": 0.0, "r²SCAN+rVV10": 0.0, "optB88-vdW": 0.0, "RPBE": 0.0}], "agreement": {"margin": 25.0, "all methods but RPBE": {"on_each_member's_sign": {"agree": 0, "disagree": 0, "too_close_to_tell": 10}, "on_each_pair's_order": {"agree": 0, "disagree": 0, "too_close_to_tell": 45}}, "all methods": {"on_each_member's_sign": {"agree": 0, "disagree": 0, "too_close_to_tell": 10}, "on_each_pair's_order": {"agree": 0, "disagree": 0, "too_close_to_tell": 45}}, "r²SCAN+rVV10 against rev-vdW-DF2": {"on_each_member's_sign": {"agree": 0, "disagree": 0, "too_close_to_tell": 10}, "on_each_pair's_order": {"agree": 0, "disagree": 0, "too_close_to_tell": 45}, "mean_difference": 0.0, "mean_absolute_difference_as_percent_of_the_mean_size": null, "mean_absolute_difference_in_changes_between_members_as_percent_of_their_mean_size": null}, "optB88-vdW against rev-vdW-DF2": {"on_each_member's_sign": {"agree": 0, "disagree": 0, "too_close_to_tell": 10}, "on_each_pair's_order": {"agree": 0, "disagree": 0, "too_close_to_tell": 45}, "mean_difference": 0.0, "mean_absolute_difference_as_percent_of_the_mean_size": null, "mean_absolute_difference_in_changes_between_members_as_percent_of_their_mean_size": null}, "RPBE against rev-vdW-DF2": {"on_each_member's_sign": {"agree": 0, "disagree": 0, "too_close_to_tell": 10}, "on_each_pair's_order": {"agree": 0, "disagree": 0, "too_close_to_tell": 45}, "mean_difference": 0.0, "mean_absolute_difference_as_percent_of_the_mean_size": null, "mean_absolute_difference_in_changes_between_members_as_percent_of_their_mean_size": null}}}]}